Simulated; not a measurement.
{"formula": "Cs6MnTe4", "space_group": "P6_3mc", "property": "magnetic ground state among collinear orders", "method": {"name": "r²SCAN+rVV10", "program": "dft", "known_error": "On insulators without a U in our tests, it told rightly whether a magnet has a net moment or is an antiferromagnet in 124 of 135, missed measured ordered moments by 0.4 μB on average, and gave an order to 9 of 22 that really have none. Its competing phases and elements may have used any of our builds. Put on one zero, their energies agreed within 0.13 meV per atom in nine of ten, but about one magnetic run in fifty ended in another state."}, "notes": ["The moments are spins alone, and a site's is that within a sphere whose radius is about 0.4 of its atom's shortest bond.", "The values with spin–orbit coupling rest on a further run, with no atom moved and the spins started along c. All the others leave it out.", "Without a U, the gap in r²SCAN+rVV10 of a compound with moments on an open d shell can be several times too narrow."], "caution": "Some of these results are doubtful; see the notes after them.", "values": {"magnetic_order": "ferromagnetic", "kind_of_order_is_decided_in_this_method": false, "net_moment_μB_per_formula_unit": 5.0, "magnetisation_T": 0.11, "site_moments_μB": {"Mn": 4.43}, "with_spin_orbit": {"sizes_of_spin_moments_μB": {"Mn": 4.43}, "net_spin_moment_μB_per_formula_unit": 5.0}, "without_it_on_the_same_k_points": {"sizes_of_spin_moments_μB": {"Mn": 4.43}, "net_spin_moment_μB_per_formula_unit": 5.0}, "list_of_orders": [{"order": "spins opposed in half of the Mn–Mn pairs at 8.12 Å", "energy_meV_per_magnetic_atom": -1.0}, {"order": "spins opposed in 2/3 of the Mn–Mn pairs at 8.12 Å", "energy_meV_per_magnetic_atom": -0.9}, {"order": "spins opposed in all of the Mn–Mn pairs at 8.12 Å", "energy_meV_per_magnetic_atom": -0.8}, {"order": "spins opposed in 1/3 of the Mn–Mn pairs at 8.12 Å", "energy_meV_per_magnetic_atom": -0.7}, {"order": "parallel spins", "energy_meV_per_magnetic_atom": 0}]}, "structure": {"cell": {"a": 11.719, "c": 8.965}, "sites": [["Cs", "6c", 0.1478, 0.8522, 0], ["Cs", "6c", 0.4748, 0.5252, 0.3077], ["Mn", "2b", "1/3", "2/3", 0.6928], ["Te", "2b", "1/3", "2/3", 0.0049], ["Te", "6c", 0.2014, 0.7986, 0.5987]], "relaxed_in": "r²SCAN+rVV10", "starting_structure": "a guess, made by putting other elements into another crystal's structure, and relaxing or resizing it with learned potentials"}, "ground_state": {"method": "r²SCAN+rVV10", "program": "dft", "energy_above_hull_meV_per_atom": 0}, "notes_on_the_results": {"notes": ["By their coarse meshes of k-points, the list's energies can be several meV off.", "The magnetic order is undecided, since the lowest states are too close to rank with confidence. One of them has opposed spins and no net moment, and the values are for another. The spins lie 8.1 Å or more apart and hardly couple, so they would be paramagnetic at all but the lowest temperatures.", "No state is clearly lower than this one, of those found from five collinear starts. The list's distances and energies, per Mn, are from rougher runs with fewer k-points, on the structure relaxed from parallel spins. With the full k-points, and relaxed only where that promised a gain, the best other state lies 0.8 meV per Mn lower. That is so slight that parallel spins are shown by convention. The gap depends on the order: in r²SCAN+rVV10 and on the same k-points, another state, with opposed spins and no net moment, has a gap that is 0.12 eV wider."]}}